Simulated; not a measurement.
{"formula": "Fr2EuH4", "space_group": "I4/mmm", "property": "Bader charges", "method": {"name": "r²SCAN+rVV10, with Bader's analysis of the density", "program": "our DFT code", "known_error": "In our tests on over 100 crystals, our DFT code's and VASP's mean charges of an element differed by 0.01 e in the median, and by about 0.3 e at most, in perchlorates, where our DFT code's match a calculation with all the electrons."}, "notes": ["A Bader charge is not an oxidation state: in a salt it's usually smaller, and in an alloy it also counts how the atoms share the space.", "Our own script averages the atoms' charges, and gives any maximum of the density on a bond between two like atoms of a non-metal or metalloid to those atoms.", "The values leave out spin–orbit coupling.", "The remaining notes are on the crystal's structure and ground state.", "Nearly all the compounds of Fr from which the hull is built are copies of like elements' compounds, so a missing competing phase is likelier than usual.", "r²SCAN can make the volume of a compound of divalent Eu 5% too small.", "r²SCAN puts europium's filled 4f states too high, so the real gap may be much wider than r²SCAN's.", "The ground state's two gaps alone don't show whether spin–orbit coupling has inverted the bands.", "With spin–orbit coupling a gap in r²SCAN+rVV10 is usually too narrow, unless the bands are inverted, so it needn't be nearer the real one than the gap without.", "r²SCAN+rVV10 can choose the wrong magnetic order, or give one to a crystal that really has none."], "values": {"mean_charges_e": {"Fr": 0.75, "Eu": 1.47, "H": -0.74}, "mean_basin_volumes_Å3": {"Fr": 45.3, "Eu": 21.8, "H": 16.2}}, "structure": {"cell": {"a": 4.732, "c": 15.841}, "sites": [["Fr", "4e", 0, 0, 0.35], ["Eu", "2a", 0, 0, 0], ["H", "4c", 0, 0.5, 0], ["H", "4e", 0, 0, 0.1519]], "relaxed_in": "r²SCAN+rVV10", "starting_structure": "a guess, made by putting other elements into another crystal's structure, with its cell estimated from like compounds, by learned potentials and a fit to DFT's volumes"}, "ground_state": {"method": "r²SCAN+rVV10", "program": "our DFT code", "energy_above_hull_meV_per_atom": 46, "magnetic_order": "antiferromagnetic"}, "repeats": [{"of": "Bader's analysis", "report": ["The program critic2 divided VASP's r²SCAN+rVV10 density of our DFT code's structure among the atoms by Bader's method.", "Bader charges, in e, as each element's mean: Fr +0.74, Eu +1.46 and H −0.74."]}], "run_times": {"this_property": ["Our DFT code, r²SCAN+rVV10 single point with Bader charges (14 atoms, 128 k-points, spin-polarised): 33 s on 16 vCPUs (Intel Xeon)."]}}